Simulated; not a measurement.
{"reaction": "RhCl3 + GeH2 → Rh(GeH2Cl)Cl2", "what": "Insertion in the gas: GeH2 inserts into the Rh–Cl bond.", "about": "One reaction of two uncharged molecules in the gas. The first is a precursor for atomic layer or chemical vapour deposition, a fragment of one or the product of its earlier exchanges, and the other a co-reactant, etchant, by-product or radical that it may meet. Such reactions run where doses overlap, and are only analogues of those on a surface. The reaction was listed by rule, so the same pair may react faster in another way, and its molecules may never have been made. Each is taken as a monomer, though some, such as BH3 and many of Al's, dimerise. Formulas show which atoms are joined, and no multiple bonds.", "method": {"program": "PySCF 2.15.1, in Gaussian basis sets with density fitting. Elements beyond Kr have scalar-relativistic core potentials, and lighter ones no relativity.", "search": "The learned potential OrbMol-v2 searched each molecule's shapes, conformers and spins. It sought the path from random guesses with the bonds half made, and by drawing the free molecules together, and followed each saddle down on both sides. Isomers of one complex are taken to interconvert freely.", "structures": "The lowest few forms of each molecule and the lowest path's saddles were relaxed in ωB97X-D3(BJ), in def2-TZVP with def2-SVP on C and H. So were that path's intermediates, and the reactants' complex and the deepest one where the potential binds them by over 34 kJ/mol, in one whole spin. That functional also gave the harmonic vibrations (by finite differences), the dipoles, the Mayer bond orders and the Hirshfeld charges, whose free atoms are spherical, spin-restricted Hartree–Fock ones.", "energies": "Single points on those structures in def2-TZVPD, with no counterpoise correction. ωB97M-V is the main method, and each molecule has the spin that is lowest in it. Open shells are unrestricted, and so is a singlet saddle, pair's complex or molecule with a partly filled d shell, where ωB97X-D3(BJ) finds that lower. Those states were tested for stability only in that functional, from which the others start. The d⁰ molecules of Cr, Ru and Os were tested too, unless a doubt says otherwise, but are taken as open shells only where all four functionals prefer that by 8 kJ/mol or more, since exact exchange favours it. Other singlet molecules are restricted and untested. r²SCAN has no exact exchange, and usually puts barriers too low. Spin–orbit coupling is left out, but for the levels of free O, OH and halogen atoms, which are from separate first-order PBE0 runs in our DFT code.", "CCSD(T)": "On restricted Hartree–Fock orbitals with a frozen core, in def2-TZVPP, plus MP2's change on going to def2-QZVPP. It isn't extrapolated to a complete basis. Transition metals' outer s and p shells, and the d shells of Ga to Br and In to I, are correlated in these valence bases with no counterpoise correction, which overbinds their saddles and complexes (by up to 26 kJ/mol, or 39%, in a few tests in MP2).", "thermal_terms": "Ideal gases at 1 bar, of rigid rotors with unscaled harmonic vibrations, each in one conformer. The entropy of modes under about 100 cm⁻¹ is damped by Grimme's formula. All the methods share these terms.", "rates": "Transition-state theory from the free reactants over each saddle, with Eckart's tunnelling. That is in series with their meeting, as hard spheres 5 Å across, and with the products' parting, by detailed balance with such a meeting (or for a single product, with its falling apart at kT/h). They're forward rates, in the limit of high pressure, with any complex in a steady state. An error of 10 kJ/mol changes one eightfold at 300 °C. The shared entropies' error can be tenfold too, and isn't in the spread."}, "known_errors": ["Against measurements on small molecules, ωB97M-V missed three of our five marks. Its reaction enthalpies are off by 7 kJ/mol on average (8%) in 27 cases with no transition metal, which passed, and by 20 (24%) in 14 with one, which missed. Its 16 rates of abstraction are off threefold on average, which passed. Its 12 other rates are off twentyfold, and their changes between like cases by 106%, which missed. The worst are its only two of transition metals: Ti(NMe2)4 with NH3 is ten million times too slow, for no known reason, and Fe(CO)4 with H2, which changes spin, 20,000 times too fast. Its 20 activation energies are off by 7 kJ/mol (42%), which missed. In that order CCSD(T), which lacks that Ti case, is off by 6%, 16%, elevenfold, eightfold and 21%. Four more cases have no calculated rate. Nearly all the rates are of silanes and germanes, and none is of Mo, W, Ru, Rh or Ir, nor of an exchange between centres, a silylation, an addition to an oxo or a transfer of O.", "In 47 random cases with a rate, most of them small, a separate search from other random starts gave one over ten times higher in 1 (2%), by 300,000 times, and over ten times lower in 2.", "DFT refines only the potential's lowest saddle for a stage, unless that fails. "], "molecules": {"RhCl3": {"spin": "singlet", "other_spins_over_it_kJ_mol": {"triplet": {"ωB97M-V": 8.6, "PW6B95-D3(BJ)": -3.1, "PBE0-D3(BJ)": -10.5, "r²SCAN-D4": -22.6}, "quintet": {"ωB97M-V": 30.4, "PW6B95-D3(BJ)": 22.2, "PBE0-D3(BJ)": 11.1, "r²SCAN-D4": -10.9}}, "reacting_bonds": ["Rh–Cl 2.16 Å, order 1.09"], "charges_e": ["Rh +0.47"], "dipole_D": 2.44, "symmetry_number": 3}, "GeH2": {"spin": "singlet", "dipole_D": 0.05, "symmetry_number": 2}, "Rh(GeH2Cl)Cl2": {"spin": "triplet", "other_spins_over_it_kJ_mol": {"singlet": {"ωB97M-V": 2.6, "PW6B95-D3(BJ)": 2.3, "PBE0-D3(BJ)": 13.2, "r²SCAN-D4": 17.5}}, "reacting_bonds": ["Rh–Ge 2.39 Å, order 0.83", "Ge–Cl 2.14 Å, order 1.04"], "charges_e": ["Rh +0.35", "Ge +0.28"], "dipole_D": 1.63, "symmetry_number": 1}}, "the_parted_bond_in_the_product": "Rh–Cl 3.55 Å, order 0.06", "reaction_enthalpy_at_298_K_kJ_mol": {"ωB97M-V": -321.2, "PW6B95-D3(BJ)": -322.1, "PBE0-D3(BJ)": -340.9, "r²SCAN-D4": -341.5, "CCSD(T)": -328.0, "range": "20.3 kJ/mol, 6% of their mean size", "signs": "agree"}, "of_which_zero_point_kJ_mol": 15.0, "reaction_entropy_at_298_K_J_mol_K": -130.7, "ωB97M-V_reaction_free_energy_at_1_bar_kJ_mol": {"100 °C": -271.8, "200 °C": -257.8, "300 °C": -243.8, "400 °C": -229.9}, "rates": {"whole_spin": "singlet", "°C": [100, 200, 300, 400], "log10_rate_constant_cm3_per_molecule_and_s": {"ωB97M-V": [-9.5, -9.5, -9.4, -9.4], "PW6B95-D3(BJ)": [-9.5, -9.5, -9.4, -9.4], "PBE0-D3(BJ)": [-9.5, -9.5, -9.4, -9.4], "r²SCAN-D4": [-9.5, -9.5, -9.4, -9.4], "CCSD(T)": [-9.5, -9.5, -9.4, -9.4], "range": [0.0, 0.0, 0.0, 0.0]}, "ωB97M-V_log10_chance_per_collision": [0.0, 0.0, 0.0, 0.0], "ωB97M-V_limited_at_300_°C_by": "the reactants' meeting, so this is only a ceiling, and the need to line up can make the real rate far lower", "ωB97M-V_tunnelling_factor_at_the_highest_saddle": [1.0, 1.0, 1.0, 1.0]}, "doubts": ["A single product has to lose its energy in collisions, so at a reactor's low pressure the rate can be far lower, or the product may fall apart in another way.", "Some of these results are doubtful; see the notes after them."], "notes_on_the_results": {"doubts": ["RhCl3 is lower as a triplet in PW6B95-D3(BJ) (3 kJ/mol) and PBE0-D3(BJ) (10 kJ/mol) and r²SCAN-D4 (23 kJ/mol), but every method's values are for the singlet.", "RhCl3 is lower as a quintet in r²SCAN-D4 (11 kJ/mol), but every method's values are for the singlet.", "CCSD(T) is unsure for Rh(GeH2Cl)Cl2, whose T1 diagnostic is 0.050.", "A stage of the triplet path has no saddle in DFT, and its rate takes that stage to be no bottleneck.", "The rate is the singlet path's, which the products in their lowest spins can reach only by a change of spin. That crossing wasn't calculated, and can make it far slower, unless they can first form in that spin at little cost.", "Its highest saddle lies below the free reactants in electronic energy, where transition-state theory overstates the rate."]}, "run_times": ["search over shapes, conformers and spins, with the learned potential OrbMol-v2, 3 runs (3 to 7 atoms): 9 to 48 s each on 4 vCPUs (AMD EPYC, Intel Xeon).", "ωB97X-D3(BJ) relaxations and vibrations, and single points in four functionals, in PySCF, 2 runs (4 to 7 atoms): 2,170 to 5,255 s each on 16 vCPUs (AMD EPYC, Intel Xeon).", "ωB97X-D3(BJ) relaxations and vibrations, and single points in four functionals, in PySCF (3 atoms): 19 s on 4 vCPUs (AMD EPYC).", "search for a reaction's path, with the learned potential OrbMol-v2, 2 runs (7 atoms): 77 to 132 s each on 16 vCPUs (AMD EPYC, Intel Xeon).", "ωB97X-D3(BJ) single points along a path, in PySCF (7 atoms): 331 s on 8 vCPUs (AMD EPYC).", "ωB97X-D3(BJ) saddle search and vibrations, and single points in four functionals, in PySCF (7 atoms): 497 s on 8 vCPUs (AMD EPYC).", "ωB97X-D3(BJ) relaxation of a complex, its vibrations, and single points in four functionals, in PySCF (7 atoms): 1,209 s on 8 vCPUs (AMD EPYC).", "CCSD(T) in a triple-zeta basis, and MP2 in that and a quadruple-zeta one, in PySCF, 2 runs (7 atoms): 1,102 to 7,825 s each on 16 vCPUs (AMD EPYC, Intel Xeon).", "ωB97X-D3(BJ) single points along a path, and a saddle search from its top, in PySCF (7 atoms): 5,335 s on 8 vCPUs (AMD EPYC).", "CCSD(T) in a triple-zeta basis, and MP2 in that and a quadruple-zeta one, in PySCF (4 atoms): 411 s on 8 vCPUs (AMD EPYC).", "CCSD(T) in a triple-zeta basis, and MP2 in that and a quadruple-zeta one, in PySCF (3 atoms): 7 s on 4 vCPUs (AMD EPYC)."]}